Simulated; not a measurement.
{"property": "wetting of a surface by a metal: the energies of its first pseudomorphic layers", "metal": "Au", "substrate": "bare TaC(100)", "series": ["Whole layers on bare TaC(100), by the metal", "Whole layers of Au, by the substrate"], "slab": "The slab was cut from the bulk crystal, with 8 atomic layers. The lowest 2 are held at the bulk's places. Its cell has 16 atoms. ", "method": "Plane-wave PAW DFT, with a dipole correction, a 15×15 k-mesh and 0.15 eV of Gaussian smearing, from which the energies are extrapolated to none. r²SCAN+rVV10 (cutoff 450 eV) chose the structures. PBEsol (420 eV), rev-vdW-DF2 (420 eV) and RPBE (420 eV) relaxed those again wherever they give a value, with no wider search. All are on r²SCAN+rVV10's lattice. In the DFT code each final energy had a search for lower electronic states with collinear spins, which doesn't try every magnetic order. There is no spin–orbit, zero-point or thermal term, and no vibrations were calculated. The free atom is in each method's lowest state, which needn't be the real atom's.", "search": "Each layer has one atom in the face's smallest cell. It was relaxed from several symmetric places on each of the lowest stacks so far. Each method then relaxed the best again from a shifted start with no symmetry, while the other places may be saddles. The face's smallest cell allows nothing with a longer period, such as a slightly denser or looser layer, a dislocation, a ripple, or an alloy or antiferromagnetic order within a layer, any of which could lie lower. The clean face is unreconstructed too, which favours wetting where the real one reconstructs.", "definitions": "A layer's energy is the best stack's with it less the best without it, for each atom, over the unstrained bulk metal. If the first is negative, a whole layer is lower than large islands on this bare surface, so the metal wets it in equilibrium. If it's positive, this pseudomorphic layer alone doesn't wet.", "known_errors": "This method missed our own mark against measurements. In r²SCAN+rVV10 the first layer's sign gave the observed growth in 29 of 35 pairs, and wrongly said 'wets' in 1 and 'does not wet' in 5, while guessing that metals alone are wetted gets 29. Most of the latter misses are cobalt's. Real growth needn't be in equilibrium, and no nitride or carbide was among those pairs. On twelve of their own faces, metals' layers, which should be zero, were within 0.04 eV of it (about 1% of their cohesive energies). The smallest cell can hold a layer that isn't stable. ", "layers'_energies_over_the_bulk_metal_eV": {"layer 1": {"r²SCAN+rVV10": 0.63, "PBEsol": 0.73, "rev-vdW-DF2": 0.46, "RPBE": 0.32}, "layer 2": {"r²SCAN+rVV10": -0.14, "PBEsol": -0.34, "rev-vdW-DF2": -0.11, "RPBE": 0.0}, "layer 3": {"r²SCAN+rVV10": -0.02, "PBEsol": -0.01, "rev-vdW-DF2": -0.03, "RPBE": -0.05}}, "agreement_on_the_sign": {"layer 1": "all 4 methods agree", "layer 2": "too close to tell, as a value is within 0.04 eV of zero", "layer 3": "too close to tell, as a value is within 0.04 eV of zero"}, "first_layer's_change_of_the_surface_energy_J_per_m2": {"r²SCAN+rVV10": 1.02, "PBEsol": 1.18, "rev-vdW-DF2": 0.74, "RPBE": 0.52}, "first_layer's_binding_against_free_atoms_eV": {"r²SCAN+rVV10": 3.19, "PBEsol": 3.0, "rev-vdW-DF2": 2.91, "RPBE": 2.13}, "free_atom's_unpaired_electrons": {"r²SCAN+rVV10": 1.0, "PBEsol": 1.0, "rev-vdW-DF2": 1.0, "RPBE": 1.0}, "bulk_metal_cohesive_energy_eV": {"r²SCAN+rVV10": 3.82, "PBEsol": 3.73, "rev-vdW-DF2": 3.37, "RPBE": 2.46}, "in_r²SCAN+rVV10": {"surface_cell_ang": [[2.62, -1.747], [1.747, 2.62]], "bulk_metal": "fcc, with a = 4.101 Å", "principal_strains_of_the_layers_percent": {"against its own fcc (100)": [8.6, 8.6], "against bcc (100) at the same volume per atom": [-3.2, -3.2]}, "clean_slab": {"work_function_eV": 3.68}, "with 1 layer": {"neighbours_beneath_from_the_first_layer_up": ["1 Ta at 2.70 Å, and straight above Ta at a depth of 2.70 Å"], "top_layer's_other_places_over_this_one_eV": {"2 C at 2.89 Å and 2 Ta at 2.90 Å": 0.02, "1 C at 2.19 Å, and straight above C at a depth of 2.19 Å": 0.04}, "bader_charges_from_the_first_layer_up_e": [-0.25], "Hirshfeld_moments_from_the_first_layer_up_muB": [0.0], "top_layer's_d_band_centre_within_-10_to_8_eV_of_the_Fermi_level_eV": -3.07, "work_function_eV": 4.62, "atoms_ang": ["Ta 0.000 0.000 2.000", "C 2.184 0.437 2.000", "C 0.000 0.000 4.227", "Ta 2.184 0.437 4.227", "Ta 0.000 0.000 6.467", "C 2.184 0.437 6.451", "C 0.000 0.000 8.666", "Ta 2.184 0.437 8.701", "Ta 0.000 0.000 10.887", "C 2.184 0.437 10.928", "C 0.000 0.000 13.126", "Ta 2.184 0.437 13.157", "Ta 0.000 0.000 15.360", "C 2.184 0.437 15.397", "Ta 2.184 0.437 17.570", "C 0.000 0.000 17.595", "Au 2.184 0.437 20.270"]}, "with 2 layers": {"neighbours_beneath_from_the_first_layer_up": ["1 C at 2.17 Å, and straight above C at a depth of 2.17 Å", "4 Au at 2.79 Å, and straight above Ta at a depth of 3.94 Å"], "bader_charges_from_the_first_layer_up_e": [-0.08, -0.08], "Hirshfeld_moments_from_the_first_layer_up_muB": [0.0, 0.0], "top_layer's_d_band_centre_within_-10_to_8_eV_of_the_Fermi_level_eV": -3.56, "work_function_eV": 4.74, "atoms_ang": ["Ta 0.000 0.000 2.000", "C 2.184 0.437 2.000", "C 0.000 0.000 4.227", "Ta 2.184 0.437 4.227", "Ta 0.000 0.000 6.460", "C 2.183 0.437 6.453", "C 0.000 0.000 8.662", "Ta 2.183 0.437 8.703", "Ta -0.001 0.000 10.884", "C 2.183 0.437 10.921", "C -0.001 0.001 13.125", "Ta 2.183 0.437 13.128", "Ta -0.001 0.001 15.328", "C 2.183 0.438 15.382", "Ta 2.182 0.438 17.490", "C -0.001 0.000 17.573", "Au 2.613 -1.742 19.743", "Au 4.797 -1.305 21.426"]}, "with 3 layers": {"neighbours_beneath_from_the_first_layer_up": ["1 C at 2.17 Å, and straight above C at a depth of 2.17 Å", "4 Au at 2.85 Å, and straight above Ta at a depth of 4.01 Å", "4 Au at 2.81 Å, and straight above Au at a depth of 3.48 Å"], "bader_charges_from_the_first_layer_up_e": [-0.13, 0.01, -0.06], "Hirshfeld_moments_from_the_first_layer_up_muB": [0.0, 0.0, 0.0], "top_layer's_d_band_centre_within_-10_to_8_eV_of_the_Fermi_level_eV": -3.42, "work_function_eV": 5.04, "atoms_ang": ["Ta 0.000 0.000 2.000", "C 2.184 0.437 2.000", "C 0.000 0.000 4.227", "Ta 2.184 0.437 4.227", "Ta 0.000 0.000 6.457", "C 2.184 0.436 6.452", "C 0.000 -0.001 8.659", "Ta 2.184 0.436 8.702", "Ta 0.000 -0.001 10.883", "C 2.184 0.436 10.918", "C 0.000 -0.001 13.123", "Ta 2.184 0.435 13.119", "Ta 0.000 -0.002 15.330", "C 2.184 0.435 15.376", "Ta 2.184 0.434 17.498", "C 0.000 -0.002 17.558", "Au 2.623 -1.755 19.733", "Au 4.806 -1.318 21.510", "Au 6.990 -0.881 23.216"]}}, "run_times": ["r²SCAN+rVV10 relaxation of a clean slab (16 atoms): 367 s on 16 vCPUs (Intel Xeon).", "r²SCAN+rVV10 relaxation of whole layers, with the search for lower states, in the DFT code, 8 runs (17 to 19 atoms): 171 to 1,204 s each on 16 vCPUs (AMD EPYC, Intel Xeon).", "r²SCAN+rVV10 relaxation of whole layers from a shifted start, with no symmetry, in the DFT code, 7 runs (17 to 19 atoms): 84 to 223 s each on 16 vCPUs (AMD EPYC, Intel Xeon).", "PBEsol relaxation of a clean slab (16 atoms): 26 s on 16 vCPUs (Intel Xeon).", "PBEsol relaxation of whole layers, with the search for lower states, in the DFT code, 3 runs (17 to 19 atoms): 86 to 278 s each on 16 vCPUs (AMD EPYC, Intel Xeon).", "PBEsol relaxation of whole layers from a shifted start, with no symmetry, in the DFT code, 3 runs (17 to 19 atoms): 66 to 168 s each on 16 vCPUs (AMD EPYC, Intel Xeon).", "rev-vdW-DF2 relaxation of a clean slab (16 atoms): 38 s on 16 vCPUs (Intel Xeon).", "rev-vdW-DF2 relaxation of whole layers, with the search for lower states, in the DFT code, 3 runs (17 to 19 atoms): 115 to 308 s each on 16 vCPUs (AMD EPYC, Intel Xeon).", "rev-vdW-DF2 relaxation of whole layers from a shifted start, with no symmetry, in the DFT code, 3 runs (17 to 19 atoms): 124 to 252 s each on 16 vCPUs (Intel Xeon).", "RPBE relaxation of a clean slab (16 atoms): 18 s on 16 vCPUs (AMD EPYC).", "RPBE relaxation of whole layers, with the search for lower states, in the DFT code, 3 runs (17 to 19 atoms): 112 to 384 s each on 16 vCPUs (AMD EPYC, Intel Xeon).", "RPBE relaxation of whole layers from a shifted start, with no symmetry, in the DFT code, 3 runs (17 to 19 atoms): 94 to 172 s each on 16 vCPUs (AMD EPYC, Intel Xeon).", "r²SCAN+rVV10 single point of a clean slab, with the search for lower states, in the DFT code (16 atoms): 154 s on 16 vCPUs (AMD EPYC).", "r²SCAN+rVV10 states of a free atom in the DFT code (1 atoms): 21 s on 8 vCPUs (AMD EPYC).", "r²SCAN+rVV10 relaxation of a bulk metal in the DFT code (1 atoms): 8 s on 8 vCPUs (AMD EPYC).", "PBEsol single point of a clean slab, with the search for lower states, in the DFT code (16 atoms): 288 s on 16 vCPUs (Intel Xeon).", "PBEsol states of a free atom in the DFT code (1 atoms): 10 s on 8 vCPUs (AMD EPYC).", "PBEsol relaxation of a bulk metal in the DFT code (1 atoms): 7 s on 8 vCPUs (AMD EPYC).", "rev-vdW-DF2 single point of a clean slab, with the search for lower states, in the DFT code (16 atoms): 115 s on 16 vCPUs (AMD EPYC).", "rev-vdW-DF2 states of a free atom in the DFT code (1 atoms): 17 s on 8 vCPUs (AMD EPYC).", "rev-vdW-DF2 relaxation of a bulk metal in the DFT code (1 atoms): 7 s on 8 vCPUs (AMD EPYC).", "RPBE single point of a clean slab, with the search for lower states, in the DFT code (16 atoms): 131 s on 16 vCPUs (AMD EPYC).", "RPBE states of a free atom in the DFT code (1 atoms): 9 s on 8 vCPUs (AMD EPYC).", "RPBE relaxation of a bulk metal in the DFT code (1 atoms): 7 s on 8 vCPUs (AMD EPYC)."]}